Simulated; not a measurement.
{"property": "nucleation of a metal on a surface: a small cluster, flat against heaped", "metal": "Cu", "atoms": 5, "substrate": "monolayer 1T-HfS₂", "series": ["Cu clusters on monolayer 1T-HfS₂, by the number of atoms", "Clusters of 5 atoms on monolayer 1T-HfS₂, by the metal", "Clusters of 5 Cu atoms, by the substrate"], "slab": "It's one free-standing layer. Its cell has 48 atoms.", "method": "Plane-wave PAW DFT, with a dipole correction, a 2×2 k-mesh and 0.03 eV of Gaussian smearing, from which the energies are extrapolated to none. r²SCAN+rVV10 (cutoff 450 eV) chose the structures. PBEsol (420 eV) and rev-vdW-DF2 (420 eV) relaxed those again wherever they give a value, with no wider search. Each of these has its own lattice constant. In the DFT code each final energy had a search for lower electronic states with collinear spins, which doesn't try every magnetic order. There is no spin–orbit, zero-point or thermal term, and no vibrations were calculated. The free atom is in each method's lowest state, which needn't be the real atom's.", "search": "The learned potentials PET-MAD-S v1.6.0 and PET-OMat-S v1.0.0 (with D3) and a third one relaxed 510 random, grown and altered starts, and any that split or came within 4.3 Å of its periodic image was dropped. r²SCAN+rVV10 at 450 eV on a 1×1 k-mesh shifted off Γ began to relax 18 of their low structures, and went on with 6, of which 3 had the full settings. A potential also chose some of the relaxations' steps, but every structure here ends on DFT's own forces (at most 0.06 eV/Å, or 0.08 in the other relaxed methods).", "definitions": "A cluster is heaped if an atom sits on top of others, or stands over 1.2 Å above one and clearly further from the slab, so an upright one counts. Any other is called flat, and can be tilted, puckered or even three-dimensional. Either may be a saddle. One under which a bond of the slab has parted counts apart, as reacted. Reactions, alloying and defects weren't searched for. But for their difference, the energies are of the lower of flat and heaped, and a positive binding is a gain.", "known_errors": "This method missed our own marks against measurements. In r²SCAN+rVV10, dimers' binding on metals had a median error of 47% (0.09 eV; always guessing the measured median gives 34%), too strong in 6 of 14, with the right sign in 10 of 11 changes over 0.1 eV. Lone atoms' binding, nearly all on metals, had a median error of 26% (0.53 eV; always guessing the measured median gives 15%), too strong in 21 of 26, with the right sign in 48 of 62 changes over 0.1 eV. Whether the flat cluster of six is the lower gave the observed wetting in 50 of 59 pairs, and wrongly said 'wets' in 9 and 'does not wet' in 0, while guessing that metals alone are wetted gets 50. No nitride, silica or passivated face was among these. A search of twice the effort from another seed, on 25 random pairs of this sort, ended over 0.1 eV lower for 8 of 129 structures and as much higher for 1 (by at most 1.2 eV, or 11% of that one's binding against free atoms). It found 6 forms that the first hadn't, and missed 3. With a denser mesh (and a metal one layer thicker) or a wider sheet, the binding per atom of 12 clusters of four against free atoms moved by at most 0.09 eV (2%). Heaped less flat moved by at most 0.11 eV (10% of its mean size), but for one case whose new search missed the lowest heap, by 2.0 eV.", "doubts": ["Some of these results are doubtful; see the notes after them."], "note": "Its flat form's atoms differ in height by 1.6 Å, so that form isn't a level layer.", "energies_eV": {"heaped less flat, for the whole cluster (positive if flat is lower)": {"r²SCAN+rVV10": -0.2, "PBEsol": -0.37, "rev-vdW-DF2": -0.29}, "binding per atom, against lone adatoms": {"r²SCAN+rVV10": -0.21, "PBEsol": -0.37, "rev-vdW-DF2": -0.18}, "binding of the last atom, against a lone adatom": {"r²SCAN+rVV10": -0.2, "PBEsol": -0.23, "rev-vdW-DF2": -0.21}, "energy per atom over the bulk metal": {"r²SCAN+rVV10": 1.42, "PBEsol": 1.16, "rev-vdW-DF2": 1.2}, "binding per atom, against free atoms": {"r²SCAN+rVV10": 2.71, "PBEsol": 2.92, "rev-vdW-DF2": 2.4}, "binding against two clusters, of 3 and 2 atoms": {"r²SCAN+rVV10": 0.58, "PBEsol": 0.46, "rev-vdW-DF2": 0.47}}, "agreement_on_the_sign": {"heaped less flat, for the whole cluster (positive if flat is lower)": "all 3 methods agree", "binding per atom, against lone adatoms": "all 3 methods agree"}, "structures_in_r²SCAN+rVV10": {"surface_cell_ang": [[14.53, 0.0], [7.27, 12.59]], "flat": {"shape": "three-dimensional", "raised_atoms": 0, "distances_between_neighbours_ang": [2.33, 2.33, 2.37, 2.45, 2.46, 2.49, 2.49], "each_atom's_nearest_in_the_slab_ang": ["S 2.25", "S 2.18, S 2.28, S 2.28", "S 2.26", "S 2.18, S 2.28, S 2.28", "S 2.27"], "heights_over_the_clean_slab's_highest_atom_but_H_ang": [2.2, 0.68, 2.21, 0.69, 2.26], "largest_move_of_a_slab_atom_but_H_ang": 0.22, "bader_charge_e": 1.17, "atoms'_Hirshfeld_moments_muB": [0.0, 0.0, 0.0, 0.0, 0.0], "moment_of_the_cell_muB": 0.0, "work_function_eV": 4.64, "binding_within_the_cluster_lifted_off_and_frozen_eV": 8.64, "binding_of_that_frozen_cluster_to_the_slab_eV": 4.72, "distance_to_its_periodic_image_ang": 10.7, "atoms_from_its_middle_ang": ["Cu 1.56 0.47 0.59", "Cu 0.38 2.00 -0.93", "Cu 0.37 -1.59 0.60", "Cu -1.54 -1.33 -0.92", "Cu -0.77 0.45 0.65"], "nearest_slab_atoms_ang": ["S 0.37 4.09 -1.54", "S -3.36 -2.36 -1.54", "S 2.24 0.83 -1.53", "S 0.41 -2.35 -1.53", "S -1.56 0.90 -1.42", "Hf 2.18 2.96 -3.07", "Hf -1.48 -3.37 -3.07", "Hf -1.47 2.99 -3.06", "Hf -3.33 -0.22 -3.06", "Hf 0.35 -0.20 -3.06"]}, "heaped": {"shape": "three-dimensional", "raised_atoms": 1, "distances_between_neighbours_ang": [2.33, 2.43, 2.43, 2.44, 2.47, 3.19, 3.22], "each_atom's_nearest_in_the_slab_ang": ["S 2.32, S 2.37, S 2.43", "S 2.25, S 2.25", "S 2.20, S 2.20, S 2.23", "S 3.39", "S 2.34, S 2.35, S 2.45"], "heights_over_the_clean_slab's_highest_atom_but_H_ang": [1.14, 1.27, 0.48, 2.93, 1.11], "largest_move_of_a_slab_atom_but_H_ang": 0.26, "bader_charge_e": 1.53, "atoms'_Hirshfeld_moments_muB": [0.0, 0.0, 0.0, 0.0, 0.0], "moment_of_the_cell_muB": 0.0, "work_function_eV": 4.3, "binding_within_the_cluster_lifted_off_and_frozen_eV": 6.81, "binding_of_that_frozen_cluster_to_the_slab_eV": 6.75, "distance_to_its_periodic_image_ang": 9.1, "atoms_from_its_middle_ang": ["Cu -0.51 -1.72 -0.25", "Cu 0.31 0.60 -0.12", "Cu 3.38 0.24 -0.90", "Cu -1.11 -0.20 1.55", "Cu -2.08 1.09 -0.27"], "nearest_slab_atoms_ang": ["S 5.26 -0.84 -1.30", "S 3.36 2.41 -1.28", "S 1.50 -0.88 -1.33", "S -0.30 2.35 -1.39", "S -2.17 -0.84 -1.60", "S -3.82 2.26 -1.33", "S -0.31 -3.83 -1.32", "Hf -2.12 1.30 -3.08", "Hf -0.31 -1.89 -3.07", "Hf 5.23 1.32 -2.83", "Hf 1.57 1.33 -2.86", "Hf 3.42 -1.89 -2.87", "S 3.39 0.26 -4.26"]}}, "lone_adatom": {"binding_against_the_free_atom_eV": {"r²SCAN+rVV10": 2.92, "PBEsol": 3.28, "rev-vdW-DF2": 2.59}, "in_r²SCAN+rVV10": {"each_atom's_nearest_in_the_slab_ang": ["S 2.20, S 2.20, S 2.20"], "heights_over_the_clean_slab's_highest_atom_but_H_ang": [0.51], "largest_move_of_a_slab_atom_but_H_ang": 0.08, "bader_charge_e": 0.49, "atoms'_Hirshfeld_moments_muB": [0.0], "moment_of_the_cell_muB": 0.0, "work_function_eV": 4.91}}, "free_atom's_unpaired_electrons": {"r²SCAN+rVV10": 1.0, "PBEsol": 1.0, "rev-vdW-DF2": 1.0, "HSE06+D3(BJ)": 1.0}, "bulk_metal_cohesive_energy_eV": {"r²SCAN+rVV10": 4.14, "PBEsol": 4.08, "rev-vdW-DF2": 3.6}, "clean_slab_in_r²SCAN+rVV10": {"band_edges_from_the_vacuum_on_a_3x3_mesh_through_Gamma_eV": [-6.71, -5.08]}, "other_runs": "Those of the lone adatom, the clean slab and the other references are in this pair's record of two atoms, and each smaller cluster's in its own.", "notes_on_the_results": {"doubts": ["The program questioned the state or energy of the lone adatom in HSE06+D3(BJ) (excitonic_instability) and the heaped cluster of 4 in HSE06+D3(BJ) (excitonic_instability)."]}, "run_times": ["relaxations with a learned potential, and not DFT, 4 runs (53 atoms): 1 to 21 s each on one shared H100.", "search for a cluster's structures on the learned potential PET-MAD-S v1.6.0 (53 atoms): 209 s on 8 vCPUs (Intel Xeon).", "search for a cluster's structures on the learned potential PET-OMat-S v1.0.0 (53 atoms): 172 s on 8 vCPUs (AMD EPYC).", "r²SCAN+rVV10 points of a first look at a cluster (first steps chosen on PET-MAD-S v1.6.0, corrected to them), in the DFT code, 5 runs (53 atoms): 213 to 432 s each on 8 vCPUs (AMD EPYC 9755, Intel Xeon).", "r²SCAN+rVV10 points of a first look at a cluster (first steps chosen on PET-OMat-S v1.0.0, corrected to them), in the DFT code, 7 runs (53 atoms): 114 to 326 s each on 8 vCPUs (AMD EPYC, AMD EPYC 9755, Intel Xeon).", "r²SCAN+rVV10 points of a first look at a cluster, in the DFT code, 6 runs (53 atoms): 135 to 407 s each on 8 vCPUs (AMD EPYC, AMD EPYC 9755, Intel Xeon).", "r²SCAN+rVV10 points that relax a cluster (first steps chosen on PET-MAD-S v1.6.0, corrected to them), in the DFT code, 3 runs (53 atoms): 68 to 108 s each on 8 vCPUs (AMD EPYC).", "r²SCAN+rVV10 points that relax a cluster (first steps chosen on PET-OMat-S v1.0.0, corrected to them), in the DFT code (53 atoms): 119 s on 8 vCPUs (Intel Xeon).", "r²SCAN+rVV10 points that relax a cluster, in the DFT code, 2 runs (53 atoms): 212 to 354 s each on 8 vCPUs (AMD EPYC 9755, Intel Xeon).", "r²SCAN+rVV10 points that relax a cluster, with the search for lower states (first steps chosen on PET-MAD-S v1.6.0, corrected to them), in the DFT code, 2 runs (53 atoms): 315 to 427 s each on 16 vCPUs (AMD EPYC, Intel Xeon).", "r²SCAN+rVV10 points that relax a cluster, with the search for lower states, in the DFT code (53 atoms): 537 s on 16 vCPUs (Intel Xeon).", "PBEsol points that relax a cluster, with the search for lower states (first steps chosen on PET-MAD-S v1.6.0, corrected to them), in the DFT code (53 atoms): 343 s on 16 vCPUs (Intel Xeon).", "rev-vdW-DF2 points that relax a cluster, with the search for lower states (first steps chosen on PET-MAD-S v1.6.0, corrected to them), in the DFT code (53 atoms): 302 s on 16 vCPUs (Intel Xeon).", "r²SCAN+rVV10 single points of a cluster lifted off its slab, with the search for lower states, in the DFT code, 2 runs (5 atoms): 138 to 181 s each on 8 vCPUs (AMD EPYC 9755).", "PBEsol points that relax a cluster, with the search for lower states, in the DFT code (53 atoms): 407 s on 16 vCPUs (Intel Xeon).", "rev-vdW-DF2 points that relax a cluster, with the search for lower states, in the DFT code (53 atoms): 205 s on 16 vCPUs (AMD EPYC)."]}